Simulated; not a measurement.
{"property": "cleavage with guests", "host": "Mo", "host_structure": "bcc", "plane": "(1 0 0)", "guest": "Y on Mo sites", "coverage": "2.52 per nm², which is 1 in 4 of the plane's own cells", "series": ["The cleavage of bcc Mo on (1 0 0), with guests on Mo sites, 1 in 4 cells", "The cleavage of bcc Mo on (1 0 0), with Y on Mo sites"], "definition": "The guests lie in an ordered sheet at the cut. The work of separation is the energy to part the crystal at a cut, per unit area, and so is the sum of the two new faces' energies. The rigid one moves the two sides apart with no atom relaxed, and the traction is its slope with the opening. The relaxed work's change for each guest is the guest's energy on the new face less that in the crystal, which is the segregation energy in Rice and Wang's theory of embrittlement. A negative one weakens the crystal. The number of guests is fixed, as in a fast fracture, and every cell is neutral. The relaxed work takes them from their lowest form in the crystal to their lowest on a face, and the rigid one parts the crystal as it has relaxed around them. The rigid values are those of one cut. The cut one layer further along, or one that leaves the guests on the other half, can be weaker. Other defects of the same atoms in the crystal, such as an interstitial guest beside a vacancy, weren't searched, and may be lower. The z axis is the plane's normal, so a slab's upper face is (1 0 0).", "method": "r²SCAN in VASP 6.6.1 (a patched build), on 40 sites that are 15.8 Å thick, in a cell of 6.30 × 6.30 Å, with about 12.5 Å of vacuum once they're apart. The learned potential PET-MAD ranked the plane's cuts, of which r²SCAN's lowest was taken, and searched the clean faces for a reconstruction in this cell. It then relaxed the guest from the faces' outermost Mo sites, and from each sort of Mo site in the crystal, in 22 relaxations. r²SCAN relaxed the lowest forms, and every value and structure here is DFT's. In the crystal the plane's lattice and the cell's lean were held, and its height relaxed on the coarser mesh, so the traction at no opening isn't quite zero. Moments were tried with the guest in the crystal and on a face. In the guest's relaxations, the host's own atoms were given moments only on a face whose clean form has some. Proposed forms in which a layer peels off, or a whole dense plane of a clean face slides onto other sites, were left out, since in a metastable crystal they begin another phase. The slab's middle, with 8 of its atoms, was held as in the crystal. The rest was relaxed on 18 k-points, and the energy is on 49 k-points, with Methfessel–Paxton smearing of 0.16 eV and, where its faces differ, a dipole correction. A relaxation had that only if the slab has a gap and its two vacuum levels differ by over 1 eV. The closed cell has the same points in the plane, and its cut was opened by lengthening its third vector, with fewer points along that as it opens, which can move the curve's tail by up to 3% of the work. All values are from plane waves to 600 eV and the PAW datasets Mo_sv_GW and Y_sv. Stresses were corrected for the basis's Pulay stress. Moments, parallel on each face, were tried on any d elements among the atoms that lose bonds. A magnetic state is given if it's over 4 meV lower, so where moments are just setting in, a traction can be too high by a few per cent of the peak. PBEsol, RPBE and r²SCAN+rVV10 repeated the key energies, and the traction at r²SCAN's peak, as single points on its structures, strained to their own lattices, but for r²SCAN+rVV10, which is on r²SCAN's. The other functionals had the starting moments of r²SCAN's magnetic states, and tried no others. Bader's charges are from critic2. Neighbours are listed out to 3.33 Å, or to 1.22 times the nearest one's distance if that is more, and gaps are those on the k-mesh. There is no spin–orbit coupling, zero-point motion or temperature.", "known_errors": "On the cases calculated so far, the main method missed its check against published measurements, most of them taken from abstracts or at second hand: against solutes' measured enthalpies of segregation to elements' surfaces, the sign was right in 63 of 69. The size was off by 85% (0.33 eV) at the median of 30, and typically 1.7 times the measured one, and the order was right in 87% of the pairs whose measurements differ by over 30%. In a few tests, a finer k-mesh, a thicker slab or single points in a second code, our DFT code, moved a guest's change in the relaxed work by about 0.01 eV, or under 1% of its cell's work. A harder search of 9 random cases moved none by over 0.01 eV. Those forms are included, but a face, or a guest on a site, may have a lower one too. The changes in the rigid work and the traction depend far more on the guest's form, and on how it lies to the cut: with N in AlN, two equally low forms give the first as 0.0 and −1.0 eV. ", "doubts": ["Some of these results are doubtful; see the notes after them."], "change_in_the_relaxed_work_eV_per_guest": {"r2SCAN": -3.45, "PBEsol": -3.38, "RPBE": -3.22, "r2SCAN+rVV10": -3.55}, "agreement_on_that_change": "The methods agree on the sign. They span 0.33 eV, or 10% of their mean size.", "change_in_the_relaxed_work_percent": {"r2SCAN": -20.5, "PBEsol": -19.5, "RPBE": -21.5, "r2SCAN+rVV10": -19.1}, "change_in_the_rigid_work_eV_per_guest": {"r2SCAN": -2.7, "PBEsol": -2.57, "RPBE": -2.47, "r2SCAN+rVV10": -2.78}, "change_in_the_peak_traction_percent": {"r2SCAN": -16.4, "PBEsol": -15.6, "RPBE": -17.0, "r2SCAN+rVV10": -16.0}, "agreement_on_the_traction's_change": "The methods agree on the sign. They span 1.4 percentage points, or 9% of their mean size.", "relaxed_work_of_separation_J_per_m2": {"with_guests": {"r2SCAN": 5.41, "PBEsol": 5.7, "RPBE": 4.68, "r2SCAN+rVV10": 6.05}, "clean": {"r2SCAN": 6.81, "PBEsol": 7.08, "RPBE": 5.96, "r2SCAN+rVV10": 7.48}}, "peak_traction_GPa": {"with_guests": {"r2SCAN": 35.8, "PBEsol": 35.6, "RPBE": 30.8, "r2SCAN+rVV10": 37.5}, "clean": {"r2SCAN": 42.9, "PBEsol": 42.2, "RPBE": 37.1, "r2SCAN+rVV10": 44.6}}, "cut": {"bonds_broken_in_the_cell": "16 Mo–Mo of 2.73 Å, 8 Mo–Mo of 3.15 Å", "outermost_atoms": "4 Mo on both faces", "gap_between_its_atomic_planes_ang": 1.58}, "perfect_crystal_r2SCAN": {"space_group": "Im-3m (229)", "conventional_cell_to_which_the_indices_refer": {"a_ang": 3.151}, "atoms": [{"element": "Mo", "neighbours_ang": "8 Mo at 2.729, 6 Mo at 3.151", "bader_charge_e": 0.0}]}, "guest_in_the_crystal_r2SCAN": {"distance_from_the_cut's_middle_ang": 0.82, "neighbours_ang": "8 Mo at 2.806, 4 Mo at 3.151, 2 Mo at 3.224", "bader_charge_e": 1.21, "expansion_along_the_normal_on_the_coarser_mesh_ang": 0.13, "that_on_the_finer_mesh_estimated_from_its_remaining_stress_ang": 0.11, "starts_on_the_coarser_mesh": [{"start": "one of the search's", "ended": "as the one given"}], "structure": {"cell_ang": [[6.303, 0.0, 0.0], [0.0, 6.303, 0.0], [0.0, 0.0, 15.884]], "atoms_ang": ["Mo 1.544 -1.544 0.852", "Mo 3.151 -3.151 2.429", "Mo 4.725 -4.725 3.998", "Mo 6.303 -6.303 5.554", "Mo 7.878 -7.878 7.148", "Mo 9.454 -9.454 8.717", "Mo 11.028 -11.028 10.298", "Mo 12.606 -12.606 11.921", "Mo 14.150 -14.150 13.444", "Mo 1.544 1.544 0.852", "Mo 3.151 0.000 2.415", "Mo 4.725 -1.577 3.998", "Mo 6.303 -3.151 5.570", "Mo 7.878 -4.727 7.148", "Mo 9.454 -6.303 8.726", "Mo 11.028 -7.880 10.298", "Mo 12.606 -9.454 11.880", "Mo 14.150 -11.061 13.444", "Mo 15.757 -12.606 15.090", "Mo 4.759 -1.544 0.852", "Mo 6.303 -3.151 2.415", "Mo 7.880 -4.725 3.998", "Mo 9.454 -6.303 5.570", "Mo 11.030 -7.878 7.148", "Mo 12.606 -9.454 8.726", "Mo 14.183 -11.028 10.298", "Mo 15.757 -12.606 11.880", "Mo 17.364 -14.150 13.444", "Mo 18.908 -15.757 15.090", "Mo 4.759 1.544 0.852", "Mo 6.303 0.000 2.375", "Mo 7.880 -1.577 3.998", "Mo 9.454 -3.151 5.578", "Mo 11.030 -4.727 7.148", "Mo 12.606 -6.303 8.741", "Mo 14.183 -7.880 10.298", "Mo 15.757 -9.454 11.866", "Mo 17.364 -11.061 13.444", "Mo 18.908 -12.606 15.090", "Y 15.757 -15.757 15.090"]}}, "guest_on_a_face_r2SCAN": {"face": "upper", "height_over_the_host's_outermost_atom_ang": 0.75, "neighbours_ang": "1 Mo at 3.063, 2 Mo at 3.113, 1 Mo at 3.158, 2 Mo at 3.200, 2 Mo at 3.306, 1 Mo at 3.720", "bader_charge_e": 1.39, "work_function_eV": {"upper_face": 3.34, "lower_face": 4.0}, "starts_on_the_coarser_mesh": [{"start": "one of the search's", "ended": "as the one given"}, {"start": "a trial of moments", "energy_eV": -0.01}], "structure": {"cell_ang": [[6.303, 0.0, 0.0], [0.0, 6.303, 0.0], [0.0, 0.0, 26.7]], "atoms_ang": ["Mo 1.750 -1.398 6.366", "Mo 3.142 -3.162 7.803", "Mo 4.731 -4.725 9.407", "Mo 6.302 -6.304 10.973", "Mo 7.879 -7.879 12.553", "Mo 9.454 -9.454 14.128", "Mo 11.031 -11.030 15.707", "Mo 12.599 -12.613 17.284", "Mo 14.173 -14.169 18.881", "Mo 1.400 1.399 6.365", "Mo 3.163 0.011 7.801", "Mo 4.727 -1.576 9.408", "Mo 6.302 -3.151 10.965", "Mo 7.879 -4.727 12.553", "Mo 9.454 -6.303 14.128", "Mo 11.028 -7.881 15.696", "Mo 12.608 -9.453 17.250", "Mo 14.181 -11.030 18.892", "Mo 15.813 -12.489 20.231", "Mo 4.555 -1.749 6.369", "Mo 6.314 -3.140 7.801", "Mo 7.877 -4.729 9.406", "Mo 9.455 -6.305 10.965", "Mo 11.030 -7.879 12.553", "Mo 12.606 -9.454 14.128", "Mo 14.187 -11.025 15.715", "Mo 15.758 -12.604 17.250", "Mo 17.335 -14.179 18.850", "Mo 19.026 -15.702 20.231", "Mo 4.905 1.749 6.366", "Mo 6.294 -0.010 7.804", "Mo 7.881 -1.572 9.407", "Mo 9.451 -3.155 10.964", "Mo 11.030 -4.727 12.553", "Mo 12.606 -6.303 14.128", "Mo 14.181 -7.878 15.707", "Mo 15.757 -9.455 17.319", "Mo 17.345 -11.039 18.881", "Mo 18.756 -12.759 20.291", "Y 15.820 -15.695 21.038"]}}, "clean_slab_r2SCAN": {"work_function_eV": 3.97, "largest_move_from_the_crystal's_sites_ang": 0.27, "gain_over_the_plane's_own_cell_by_reconstructing_J_per_m2": 0.15}, "rigid_opening_with_guests_r2SCAN": {"columns": ["opening_ang", "energy_J_per_m2", "traction_GPa", "largest_moment_muB"], "rows": ["0 | 0.0 | 0.4 | –", "0.25 | 0.401 | 26.1 | –", "0.45 | 1.015 | 34.1 | –", "0.65 | 1.723 | 35.8 | –", "0.9 | 2.591 | 33.2 | –", "1.4 | 3.991 | 23.3 | –", "2.2 | 5.32 | 11.4 | 0.89", "apart | 6.483 | – | 1.11"]}, "rigid_opening_clean_r2SCAN": {"columns": ["opening_ang", "energy_J_per_m2", "traction_GPa", "largest_moment_muB"], "rows": ["0 | 0.0 | -0.46 | –", "0.25 | 0.418 | 31.0 | –", "0.45 | 1.153 | 40.9 | –", "0.65 | 2.0 | 42.9 | –", "0.9 | 3.052 | 40.6 | –", "1.4 | 4.792 | 29.3 | –", "2.2 | 6.391 | 12.4 | 0.62", "apart | 7.573 | – | 0.74"]}, "notes_on_the_results": {"doubts": ["From either of two starts, a single point for PBEsol's value kept under half the moments of the state that it repeats, so it may be another magnetic state's.", "From either of two starts, a single point for RPBE's value kept under half the moments of the state that it repeats, so it may be another magnetic state's.", "r²SCAN gave the host's atoms at the faces moments of up to 1.11 μB, though the crystal isn't a magnet. It tends to overstate metals' magnetism."]}, "run_times": ["r²SCAN relaxation of the crystal, in VASP (1 atoms): 178 s on 16 vCPUs (AMD EPYC).", "a search of cuts and their faces on the learned potential PET-MAD (10 atoms): 68 s on 16 vCPUs (Intel Xeon).", "r²SCAN relaxation of a slab, in VASP (10 atoms): 504 s on 16 vCPUs (AMD EPYC).", "r²SCAN trial of moments, in VASP (10 atoms): 2,384 s on 16 vCPUs (AMD EPYC).", "r²SCAN relaxation of a slab, from a shake, in VASP (10 atoms): 1,091 s on 16 vCPUs (AMD EPYC).", "a search of faces in a wider cell on the learned potential PET-MAD (40 atoms): 252 s on 16 vCPUs (Intel Xeon).", "r²SCAN relaxation of a slab, in VASP, 4 runs (40 atoms): 1,081 to 10,055 s each on 32 vCPUs (AMD EPYC).", "r²SCAN trial of moments, in VASP, 2 runs (40 atoms): 2,973 to 6,161 s each on 32 vCPUs (AMD EPYC).", "r²SCAN relaxation of a slab, from a shake, in VASP (40 atoms): 6,433 s on 32 vCPUs (AMD EPYC).", "a search of a guest's sites on the learned potential PET-MAD (40 atoms): 70 s on 16 vCPUs (AMD EPYC).", "r²SCAN single point of the closed cell, in VASP, 3 runs (40 atoms): 1,000 to 1,833 s each on 32 vCPUs (AMD EPYC).", "r²SCAN single point of a slab, in VASP, 4 runs (40 atoms): 3,921 to 5,959 s each on 32 vCPUs (AMD EPYC, Intel Xeon).", "r²SCAN single point of a partly opened cut, in VASP, 12 runs (40 atoms): 1,342 to 14,036 s each on 32 vCPUs (AMD EPYC, Intel Xeon).", "PBEsol relaxation of the crystal, in VASP (1 atoms): 78 s on 16 vCPUs (AMD EPYC).", "PBEsol single point of the closed cell, in VASP, 2 runs (40 atoms): 813 to 855 s each on 32 vCPUs (AMD EPYC, Intel Xeon).", "PBEsol single point of a slab, in VASP, 6 runs (40 atoms): 1,994 to 6,663 s each on 32 vCPUs (AMD EPYC, Intel Xeon).", "PBEsol single point of a partly opened cut, in VASP, 2 runs (40 atoms): 907 to 1,271 s each on 32 vCPUs (AMD EPYC, Intel Xeon).", "RPBE relaxation of the crystal, in VASP (1 atoms): 36 s on 16 vCPUs (AMD EPYC).", "RPBE single point of the closed cell, in VASP, 2 runs (40 atoms): 942 to 2,189 s each on 32 vCPUs (Intel Xeon).", "RPBE single point of a slab, in VASP, 6 runs (40 atoms): 1,698 to 7,071 s each on 32 vCPUs (AMD EPYC, Intel Xeon).", "RPBE single point of a partly opened cut, in VASP, 2 runs (40 atoms): 847 to 1,152 s each on 32 vCPUs (AMD EPYC).", "r²SCAN+rVV10 single point of the closed cell, in VASP, 2 runs (40 atoms): 1,118 to 1,224 s each on 32 vCPUs (AMD EPYC).", "r²SCAN+rVV10 single point of a slab, in VASP, 4 runs (40 atoms): 1,966 to 4,242 s each on 32 vCPUs (AMD EPYC).", "r²SCAN+rVV10 single point of a partly opened cut, in VASP, 2 runs (40 atoms): 1,623 to 2,212 s each on 32 vCPUs (AMD EPYC).", "r²SCAN relaxation of the crystal with its guest, in VASP (40 atoms): 1,586 s on 32 vCPUs (Intel Xeon)."]}